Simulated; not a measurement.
{"property": "how strain changes a point defect's energies", "host": "polar Hf0.5Zr0.5O2 with its cations ordered", "formula": "HfZrO4", "defect": "F on a site of O paired with an interstitial H", "symbol": "F_O–H_i", "method": "Plane-wave PAW DFT, in a supercell of 144 sites with one k-point away from Γ, Gaussian smearing of 0.01 eV and no symmetry, at 0 K and without vibrations, dispersion or spin–orbit coupling. Each charge starts from its own lowest site, structure and spin, which a search of many sites, rebonded shapes and random moves had found in r²SCAN and HSE06, without strain and with an older build. HSE06 relaxed the atoms to 0.005 eV/Å without strain, and to 0.01 at each strain of the series. DD-r²SCAN and r²SCAN each moved the atoms again, without strain. Each method has its own lattice and elastic constants, and its cutoff's middle is 510 eV in HSE06, 570 eV in DD-r²SCAN and 570 eV in r²SCAN. DD-r²SCAN is a dielectric-dependent global hybrid on r²SCAN, whose 20.5% of exact exchange is the inverse of r²SCAN's optical permittivity. Each relaxed cell was searched for lower electronic states. A strained one starts from the unstrained structure and magnetic order, so another form may come lower under strain. Dipoles come from the stress less the perfect supercell's, averaged over the defect's own symmetry. Charged formation energies have Kumagai and Oba's correction, with r²SCAN's static permittivity and its slope in the strain. Their dipoles take the band edge's own slope, in place of the program's estimated offset.", "known_error": "Against measurements, and as a share of their mean size, HSE06 missed the volumes of 12 dopants in Si, Ge, GaAs and diamond by 20% on average, the pressure shifts of 16 levels in Si, Ge, GaAs and InP by 19%, and the traceless dipoles of 6 defects in Si and diamond by 26%, with every clear sign right. Most of those levels' shifts are largely the band's own. No other host was checked, and so no oxide or nitride.", "definitions": "Strain and stress are positive in tension. The conventional cell's a lies along x and its b in the plane of x and y, and tensors are listed as xx, yy, zz, yz, xz and xy. The elastic dipole is minus the formation energy's slope in the strain, with the atoms' chemical potentials fixed. The relaxation volume is that energy's slope in the pressure, where 1 Å³ is 6.24 meV/GPa. It's the crystal's change of volume at a fixed number of sites. An atom's listed neighbours are only its nearest, and may leave out bonds that are over about a tenth longer. A charged defect's values depend on where its electrons go, and have the Fermi level tied to the valence band's top unless they name the conduction band. Where a strain splits either edge, dipoles and slopes take its mean, while the series takes the highest valence state and the lowest conduction one. Under biaxial strain the crystal is a film on the named plane with a free face, and under uniaxial stress a bar along the named direction with free sides, both by linear elasticity. The values hold only for the printed form and its copies under the host's symmetry. Any form on an unlike site or along an unlike bond wasn't strained, though it can lie close in energy and have slopes of the other sign.", "notes": ["At the charge +2: In the search this pair lay above its separated parts at every Fermi level, so it isn't bound, and would last only while they can't move.", "At a biaxial strain of -2% in HSE06, the charge 0 may have changed its form, as an atom moved 0.35 Å."], "host_crystal": {"space_group": "Pc", "a_b_c_Å": {"HSE06": [5.256, 5.046, 5.072], "DD-r²SCAN": [5.242, 5.034, 5.059], "r²SCAN": [5.265, 5.051, 5.078]}, "β_in_HSE06_degrees": 90.2, "volume_per_atom_Å3": {"HSE06": 11.21, "DD-r²SCAN": 11.13, "r²SCAN": 11.25}, "bulk_modulus_GPa": {"HSE06": 215, "DD-r²SCAN": 227, "r²SCAN": 214}, "elastic_constants_in_HSE06_GPa": {"C11": 370, "C12": 141, "C13": 105, "C22": 415, "C23": 132, "C25": 3, "C33": 406, "C35": 3, "C44": 95, "C46": -2, "C55": 88, "C66": 130}, "band_gap_eV": {"HSE06": 5.63, "DD-r²SCAN": 6.36, "r²SCAN": 4.47}, "gap_under_pressure_meV_per_GPa": {"HSE06": 10.9, "DD-r²SCAN": 13.5, "r²SCAN": 13.0}, "dipole_to_add_per_unit_charge_for_the_conduction_band_in_HSE06_eV": [-0.3, 3.6, 4.3, 0.0, 0.6, 0.0]}, "states": [{"charge": 2, "net_spin_μB": 0, "structure_in_HSE06": {"point_group_within_0.1_Å": "1", "in_words": "One F has 1 Zr at 2.14 Å, 1 Hf at 2.29 Å, 1 Zr at 2.31 Å and 1 O at 2.47 Å, and lies on a site of O, which in the perfect crystal has 3 neighbours at a mean 2.10 Å. One H lies between the sites, with 1 O at 0.97 Å.", "nearest_atoms_Å": ["F -1.03 0.30 1.05", "H 1.01 -0.31 -1.05", "O 0.29 0.25 -1.37", "Zr -1.91 2.10 1.81", "Hf -1.61 -0.83 -0.85", "Zr 0.88 -0.75 1.83", "O -0.25 -1.97 0.47"]}, "Bader_charges_and_volumes_in_HSE06": "F -0.82 e and 11.2 Å³; H +0.58 e and 1.6 Å³; the perfect host's Hf +2.78 e and 9.7 Å³; the perfect host's O -1.38 e and 11.9 Å³; the perfect host's Zr +2.74 e and 9.8 Å³", "elastic_dipole_eV": {"HSE06": [7.2, 0.8, 3.9, 3.6, 1.2, 0.4], "DD-r²SCAN": [6.8, 0.2, 3.3, 3.6, 1.2, 0.5], "r²SCAN": [6.7, 0.6, 3.4, 3.5, 1.2, 0.5]}, "relaxation_volume_Å3": {"HSE06": 3.2, "DD-r²SCAN": 2.6, "r²SCAN": 2.8}, "relaxation_volume_with_the_Fermi_level_at_the_conduction_band_Å3": {"HSE06": 6.7, "DD-r²SCAN": 6.9, "r²SCAN": 7.0}, "slopes_of_the_formation_energy": {"meV_per_%_of_biaxial_strain": {"(0 0 1)": {"HSE06": -57, "DD-r²SCAN": -50, "r²SCAN": -53}}, "meV_per_%_of_strain_under_uniaxial_stress": {"[1 0 0]": {"HSE06": -63, "DD-r²SCAN": -62, "r²SCAN": -60}}}}, {"charge": 0, "net_spin_μB": 0, "structure_in_HSE06": {"point_group_within_0.1_Å": "1", "in_words": "One H lies between the sites, with 1 Hf at 1.97 Å, 1 F at 2.05 Å, 1 Zr at 2.05 Å and 2 O at 2.18 to 2.26 Å. One F has 1 H at 2.05 Å, 1 Hf at 2.14 Å, 1 Zr at 2.15 Å, 2 O at 2.47 to 2.49 Å and 1 Zr at 2.53 Å, and lies 0.57 Å from a site of O, which in the perfect crystal has 3 neighbours at a mean 2.10 Å.", "nearest_atoms_Å": ["H -0.16 -0.56 0.84", "F 0.16 0.56 -0.84", "Hf -0.40 -0.80 2.78", "Zr 1.84 -0.81 0.47", "Hf -0.45 -0.84 -2.33", "Zr -0.82 1.99 0.42", "O 0.72 -2.37 1.68", "O 1.40 0.18 2.29", "O 1.30 0.22 -3.01", "O 0.83 2.96 -0.90"]}, "Bader_charges_and_volumes_in_HSE06": "H -0.54 e and 5.7 Å³; F -0.83 e and 10.2 Å³", "elastic_dipole_eV": {"HSE06": [1.1, 3.8, 6.4, 2.1, 2.6, -1.7], "DD-r²SCAN": [0.9, 3.1, 6.7, 2.7, 2.7, -1.4], "r²SCAN": [0.8, 3.1, 6.5, 2.5, 2.5, -1.4]}, "relaxation_volume_Å3": {"HSE06": 2.7, "DD-r²SCAN": 2.5, "r²SCAN": 2.6}, "slopes_of_the_formation_energy": {"meV_per_%_of_biaxial_strain": {"(0 0 1)": {"HSE06": -11, "DD-r²SCAN": 1, "r²SCAN": -1}}, "meV_per_%_of_strain_under_uniaxial_stress": {"[1 0 0]": {"HSE06": 10, "DD-r²SCAN": 12, "r²SCAN": 12}}}}, {"charge": -2, "net_spin_μB": 0, "structure_in_HSE06": {"point_group_within_0.1_Å": "1", "in_words": "One H lies between the sites, with 1 Zr at 1.92 Å, 1 Hf at 2.04 Å, 2 O at 2.10 to 2.23 Å, 1 Zr at 2.20 Å and 1 F at 2.22 Å. One F has 1 Hf at 2.19 Å, 1 H at 2.22 Å, 2 Zr at 2.24 to 2.32 Å and 4 O at 2.52 to 2.58 Å, and lies 0.33 Å from a site of O, which in the perfect crystal has 3 neighbours at a mean 2.10 Å. One O has 2 Hf at 2.06 to 2.07 Å, 1 H at 2.23 Å, 1 Zr at 2.26 Å and 1 Zr at 2.60 Å, and lies 0.79 Å from a site of O, which in the perfect crystal has 3 neighbours at a mean 2.11 Å. The host's other largest moves are O by 0.52 Å, Zr by 0.45 Å, Zr by 0.36 Å and O by 0.33 Å.", "nearest_atoms_Å": ["O -0.45 -0.72 1.74", "H -0.45 0.62 -0.04", "F 0.92 0.08 -1.70", "Zr -0.39 -1.24 -0.46", "Hf 0.20 1.24 1.79", "Hf -2.39 -1.42 1.81", "O -1.39 2.40 0.58", "Hf 0.17 1.29 -3.35", "Zr -2.56 1.03 -0.54", "Zr 2.62 1.31 -0.72", "O -1.62 -0.19 -1.89", "O 1.53 2.50 -2.03", "O 3.40 -0.39 -1.50", "Zr -0.14 -1.39 4.24", "O 1.96 0.27 -4.05", "O -3.22 0.38 1.36"]}, "Bader_charges_and_volumes_in_HSE06": "H -0.56 e and 5.6 Å³; F -0.83 e and 10.6 Å³; O -1.37 e and 10.8 Å³", "elastic_dipole_eV": {"HSE06": [1.4, 11.6, 15.8, 3.6, -4.4, -0.3], "DD-r²SCAN": [1.3, 11.8, 16.4, 3.9, -4.5, -0.4], "r²SCAN": [1.3, 11.4, 16.1, 3.4, -4.5, -0.3]}, "relaxation_volume_Å3": {"HSE06": 6.9, "DD-r²SCAN": 6.9, "r²SCAN": 7.1}, "relaxation_volume_with_the_Fermi_level_at_the_conduction_band_Å3": {"HSE06": 3.4, "DD-r²SCAN": 2.6, "r²SCAN": 2.9}, "slopes_of_the_formation_energy": {"meV_per_%_of_biaxial_strain": {"(0 0 1)": {"HSE06": -38, "DD-r²SCAN": -33, "r²SCAN": -30}}, "meV_per_%_of_strain_under_uniaxial_stress": {"[1 0 0]": {"HSE06": 46, "DD-r²SCAN": 52, "r²SCAN": 50}}}}], "levels": [{"transition": "(+2/0)", "above_the_valence_band_eV": {"HSE06": 3.82, "DD-r²SCAN": 4.17, "r²SCAN": 2.99}, "growth_of_its_distance_from_the_valence_band_meV_per_GPa": {"HSE06": -2, "DD-r²SCAN": 0, "r²SCAN": -1}, "growth_of_its_distance_from_the_conduction_band_meV_per_GPa": {"HSE06": 12, "DD-r²SCAN": 14, "r²SCAN": 14}}, {"transition": "(0/-2)", "above_the_valence_band_eV": {"HSE06": 5.09, "DD-r²SCAN": 5.52, "r²SCAN": 4.26}, "growth_of_its_distance_from_the_valence_band_meV_per_GPa": {"HSE06": 13, "DD-r²SCAN": 14, "r²SCAN": 14}, "growth_of_its_distance_from_the_conduction_band_meV_per_GPa": {"HSE06": -2, "DD-r²SCAN": 0, "r²SCAN": -1}}], "agreement_of_the_methods": "Each of the defect's volumes and slopes has 3 methods. Of the 13 that aren't close to zero, they differ on the sign of 1 (the biaxial slope for the charge 0 on (0 0 1)), and their range is a median 11% of the largest size. They agree on the order of the charges' volumes.", "series_in_HSE06": {"hydrostatic_pressure": {"volume_change_%": [-1.5, 0.0, 1.5], "pressure_GPa": [3.38, 0.0, -3.06], "band_gap_eV": [5.668, 5.627, 5.598], "charge_+2": {"change_in_formation_energy_meV": [58, 0, -72], "the_same_at_the_conduction_band_meV": [141, 0, -129], "mean_distance_from_F_to_its_2_nearest_Zr_Å": [2.211, 2.226, 2.24], "mean_distance_from_H_to_its_1_nearest_O_Å": [0.968, 0.968, 0.968]}, "charge_0": {"change_in_formation_energy_meV": [54, 0, -54], "mean_distance_from_H_to_its_1_nearest_Hf_Å": [1.963, 1.971, 1.983], "mean_distance_from_F_to_its_1_nearest_H_Å": [2.03, 2.049, 2.07]}, "charge_-2": {"change_in_formation_energy_meV": [136, 0, -129], "mean_distance_from_H_to_its_1_nearest_Zr_Å": [1.911, 1.916, 1.922], "mean_distance_from_F_to_its_1_nearest_Hf_Å": [2.178, 2.185, 2.191]}, "(+2/0)_above_the_valence_band_eV": [3.816, 3.827], "(0/-2)_above_the_valence_band_eV": [5.128, 5.087, 5.049]}, "biaxial_strain_on_(0 0 1)": {"strain_%": [-2.0, -1.0, 0.0, 1.0, 2.0], "stress_GPa": [-10.21, -4.89, 0.0, 4.36, 8.01], "volume_change_per_unit_strain": 1.42, "band_gap_eV": [5.648, 5.638, 5.627, 5.625, 5.643], "rise_of_the_valence_top_beyond_its_mean_slope_meV": [0, -1, 0, -4, -19], "charge_+2": {"change_in_formation_energy_meV": [116, 56, 0, -62, -140], "the_same_at_the_conduction_band_meV": [158, 78, 0, -65, -107], "mean_distance_from_F_to_its_2_nearest_Zr_Å": [2.181, 2.203, 2.226, 2.25, 2.275], "mean_distance_from_H_to_its_1_nearest_O_Å": [0.969, 0.969, 0.968, 0.968, 0.968]}, "charge_0": {"change_in_formation_energy_meV": [-43, -5, 0, -17, -40], "mean_distance_from_H_to_its_1_nearest_Hf_Å": [2.077, 2.034, 1.971, 1.957, 1.951], "mean_distance_from_F_to_its_1_nearest_H_Å": [2.054, 2.057, 2.049, 2.055, 2.064]}, "charge_-2": {"change_in_formation_energy_meV": [16, 24, 0, -40, -82], "mean_distance_from_H_to_its_1_nearest_Zr_Å": [1.898, 1.906, 1.916, 1.928, 1.948], "mean_distance_from_F_to_its_1_nearest_Hf_Å": [2.175, 2.181, 2.185, 2.185, 2.183]}, "(0/-2)_above_the_valence_band_eV": [5.116, 5.101, 5.087, 5.075, 5.066]}, "uniaxial_stress_along_[1 0 0]": {"strain_%": [-1.0, 0.0, 1.0], "stress_GPa": [-3.24, 0.0, 2.98], "volume_change_per_unit_strain": 0.55, "band_gap_eV": [5.607, 5.627, 5.648], "charge_+2": {"change_in_formation_energy_meV": [65, 0, -62], "the_same_at_the_conduction_band_meV": [26, 0, -19], "mean_distance_from_F_to_its_2_nearest_Zr_Å": [2.218, 2.226, 2.234], "mean_distance_from_H_to_its_1_nearest_O_Å": [0.968, 0.968, 0.968]}, "charge_0": {"change_in_formation_energy_meV": [-11, 0, 9], "mean_distance_from_H_to_its_1_nearest_Hf_Å": [1.975, 1.971, 1.971], "mean_distance_from_F_to_its_1_nearest_H_Å": [2.049, 2.049, 2.052]}, "charge_-2": {"change_in_formation_energy_meV": [-56, 0, 42], "mean_distance_from_H_to_its_1_nearest_Zr_Å": [1.917, 1.916, 1.916], "mean_distance_from_F_to_its_1_nearest_Hf_Å": [2.185, 2.185, 2.183]}, "(0/-2)_above_the_valence_band_eV": [5.064, 5.087, 5.103]}}, "run_times": ["HSE06 relaxation and search for lower states of the perfect supercell, in the DFT code (144 atoms): 38 s on one H100.", "HSE06 relaxation and search for lower states, in the DFT code, 2 runs (145 atoms): 38 to 39 s each on one H200.", "HSE06 relaxations and searches for lower states under strain of the perfect supercell, in the DFT code, 2 runs (144 atoms): 71 to 140 s each on one H200.", "HSE06 relaxations and searches for lower states under strain of the perfect supercell, in the DFT code (144 atoms): 72 s on one H100.", "HSE06 relaxations and searches for lower states under strain, in the DFT code, 3 runs (145 atoms): 240 to 317 s each on one H200.", "HSE06 relaxation and search for lower states, in the DFT code (145 atoms): 46 s on one H100.", "DD-r²SCAN relaxation and search for lower states of the perfect supercell, in the DFT code (144 atoms): 51 s on one H100.", "DD-r²SCAN relaxation and search for lower states, in the DFT code (145 atoms): 50 s on one H100.", "DD-r²SCAN relaxation and search for lower states, in the DFT code, 2 runs (145 atoms): 55 to 64 s each on one H200.", "r²SCAN relaxation and search for lower states of the perfect supercell, in the DFT code (144 atoms): 185 s on 8 vCPUs (AMD EPYC).", "r²SCAN relaxation and search for lower states, in the DFT code, 3 runs (145 atoms): 329 to 718 s each on 8 vCPUs (AMD EPYC)."]}